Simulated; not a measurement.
{"formula": "Y2Pd3AuSn4", "space_group": "P-4m2", "property": "Bader charges", "method": {"name": "r²SCAN, with Bader's analysis of the density", "program": "our DFT code", "known_error": "In our tests on over 100 crystals, our DFT code's and VASP's mean charges of an element differed by 0.01 e in the median, and by about 0.3 e at most, in perchlorates, where our DFT code's match a calculation with all the electrons."}, "notes": ["Sites are numbered by element in the order of the structure's list, and are given only where an element's atoms differ by 0.05 e or more.", "A Bader charge is not an oxidation state: in a salt it's usually smaller, and in an alloy it also counts how the atoms share the space.", "Our own script averages the atoms' charges, and gives any maximum of the density on a bond between two like atoms of a non-metal or metalloid to those atoms.", "Electrons between the atoms, as in an electride, count as an atom's unless the density has a maximum there.", "The values leave out spin–orbit coupling."], "values": {"mean_charges_e": {"Y": 1.76, "Pd": -1.02, "Au": -0.99, "Sn": 0.13}, "charges_of_unlike_sites_e": {"Pd1": -0.74, "Pd2": -1.16, "Sn1": 0.22, "Sn2": 0.22, "Sn3": 0.05}, "mean_basin_volumes_Å3": {"Y": 17.9, "Pd": 23.0, "Au": 24.4, "Sn": 22.5}}, "structure": {"cell": {"a": 4.441, "c": 11.116}, "sites": [["Y", "2g", 0, 0.5, 0.239], ["Pd", "1a", 0, 0, 0], ["Pd", "2g", 0, 0.5, 0.6333], ["Au", "1b", 0.5, 0.5, 0], ["Sn", "1c", 0.5, 0.5, 0.5], ["Sn", "1d", 0, 0, 0.5], ["Sn", "2g", 0, 0.5, 0.863]], "relaxed_in": "r²SCAN", "starting_structure": "a guess, made by putting other elements into a known structure and scaling its cell"}, "ground_state": {"method": "r²SCAN", "program": "our DFT code", "energy_above_hull_meV_per_atom": 103, "magnetic_order": "none"}, "run_times": {"this_property": ["Our DFT code, r²SCAN single point with Bader charges (10 atoms, 384 k-points): 41 s on 4 vCPUs (AMD EPYC)."]}}